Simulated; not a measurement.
{"material": "rock-salt MgO with 8 Ba for Mg in 16 formula units, with its cations in a quasi-random order, stress-free", "wanted": "its permittivity, soft modes and gap, as a capacitor's dielectric", "method": "Plane-wave PAW PBEsol in VASP 6.6.1, at 600 eV, in a periodic cell of Mg₈Ba₈O₁₆, after a search with the learned potential PET-MAD.", "no_result": "In the search with the learned potential it turned into another structure from every start, so DFT didn't relax it.", "run_times": ["a search with the learned potential PET-MAD (32 atoms): 147 s on 16 vCPUs (Intel Xeon)."]}